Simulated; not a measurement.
{"series": "The cleavage of rock-salt LiF", "what_changes": "the plane", "about": "These values are gathered from the members' own records, and the series may have further members that aren't given here. A pair of members is compared in the methods that have both. The methods disagree on it if two put it in opposite orders, each by more than any stated margin, and it's otherwise too close to tell if one is within that margin. Signs are counted likewise. A percentage is null where the mean size is within the margin. Agreement between methods doesn't show that they're right.", "quantities": [{"quantity": "the lowest relaxed work of separation, in J/m²", "methods_and_checks": ["The work of separation is the energy to part the crystal at a cut, per unit area, and so is the sum of the two new faces' energies. The rigid one moves the two sides apart with no atom relaxed, and the traction is its slope with the opening. r²SCAN relaxed a member in VASP 6.6.1 (a patched build), and any other functional is a single point on its structures, strained to its own lattice but for HSE06 and r²SCAN+rVV10. On the cases calculated so far, the main method missed its check against published measurements, most of them taken from abstracts or at second hand: Griffith's toughness was off by 31% (0.18 MPa√m) at the median of 37 measured planes of brittle crystals, and too low in 25, and the order was right in 92% of the pairs whose measurements differ by over 30%. The plane of lowest toughness was one that is seen to cleave most readily in 36 of 47 crystals."], "members": [{"member": "(1 1 1)", "note": "From either of two starts, a single point for PBEsol's value kept under half the moments of the state that it repeats, so it may be another magnetic state's. One of the structures that were tried didn't converge, or ran out of time, so a lower one may have been missed. The narrow slab's relaxation reaches its held middle, whose bonds changed by up to 4.1% and whose forces reach 1.4 eV/Å. So a thicker slab may give a lower work. The narrow slab relaxed without the dipole correction, though its faces' levels differ by 6.7 eV. With it its ions would move a little, and those levels with them. The cut's two faces differ, and charge or a field can pass between them through so thin a slab. The work may then depend on its thickness. The rigid cut has no gap, as is usual for a polar cut, whose work may be much lower with a stepped cut in a larger cell than was searched.", "r2SCAN": 1.954, "PBEsol": 1.653, "r2SCAN+rVV10": 2.22, "HSE06": 1.554}, {"member": "(1 0 0)", "r2SCAN": 0.881, "PBEsol": 0.717, "r2SCAN+rVV10": 1.117, "HSE06": 0.635}, {"member": "(1 1 0)", "r2SCAN": 1.436, "PBEsol": 1.204, "r2SCAN+rVV10": 1.692, "HSE06": 1.129}, {"member": "(2 1 0)", "r2SCAN": 1.264, "PBEsol": 1.044, "r2SCAN+rVV10": 1.525, "HSE06": 0.961}, {"member": "(2 1 1)", "note": "Even in the plane's own cell, the clean faces are a reconstruction that the search found, and which may need heat to form. Relaxed as they were cut, their work without spin is 0.57 J/m², or 27%, higher.", "r2SCAN": 1.711, "PBEsol": 1.433, "r2SCAN+rVV10": 1.987, "HSE06": 1.348}], "agreement": {"margin": 0.03, "all methods": {"on_each_member's_sign": {"agree": 5, "disagree": 0}, "on_each_pair's_order": {"agree": 10, "disagree": 0}}, "PBEsol against r2SCAN": {"on_each_member's_sign": {"agree": 5, "disagree": 0}, "on_each_pair's_order": {"agree": 10, "disagree": 0}, "mean_difference": -0.239, "mean_absolute_difference_as_percent_of_the_mean_size": 16.5, "mean_absolute_difference_in_changes_between_members_as_percent_of_their_mean_size": 12.8}, "r2SCAN+rVV10 against r2SCAN": {"on_each_member's_sign": {"agree": 5, "disagree": 0}, "on_each_pair's_order": {"agree": 10, "disagree": 0}, "mean_difference": 0.259, "mean_absolute_difference_as_percent_of_the_mean_size": 17.9, "mean_absolute_difference_in_changes_between_members_as_percent_of_their_mean_size": 3.5}, "HSE06 against r2SCAN": {"on_each_member's_sign": {"agree": 5, "disagree": 0}, "on_each_pair's_order": {"agree": 10, "disagree": 0}, "mean_difference": -0.324, "mean_absolute_difference_as_percent_of_the_mean_size": 22.3, "mean_absolute_difference_in_changes_between_members_as_percent_of_their_mean_size": 14.2}}}, {"quantity": "the rigid work of separation, in J/m²", "methods_and_checks": ["The work of separation is the energy to part the crystal at a cut, per unit area, and so is the sum of the two new faces' energies. The rigid one moves the two sides apart with no atom relaxed, and the traction is its slope with the opening. r²SCAN relaxed a member in VASP 6.6.1 (a patched build), and any other functional is a single point on its structures, strained to its own lattice but for HSE06 and r²SCAN+rVV10. On the cases calculated so far, the main method missed its check against published measurements, most of them taken from abstracts or at second hand: Griffith's toughness was off by 31% (0.18 MPa√m) at the median of 37 measured planes of brittle crystals, and too low in 25, and the order was right in 92% of the pairs whose measurements differ by over 30%. The plane of lowest toughness was one that is seen to cleave most readily in 36 of 47 crystals."], "members": [{"member": "(1 1 1)", "note": "From either of two starts, a single point for PBEsol's value kept under half the moments of the state that it repeats, so it may be another magnetic state's. One of the structures that were tried didn't converge, or ran out of time, so a lower one may have been missed. The narrow slab's relaxation reaches its held middle, whose bonds changed by up to 4.1% and whose forces reach 1.4 eV/Å. So a thicker slab may give a lower work. The narrow slab relaxed without the dipole correction, though its faces' levels differ by 6.7 eV. With it its ions would move a little, and those levels with them. The cut's two faces differ, and charge or a field can pass between them through so thin a slab. The work may then depend on its thickness. The rigid cut has no gap, as is usual for a polar cut, whose work may be much lower with a stepped cut in a larger cell than was searched.", "r2SCAN": 10.05, "PBEsol": 9.4, "r2SCAN+rVV10": 10.24}, {"member": "(1 0 0)", "r2SCAN": 0.918, "PBEsol": 0.757, "r2SCAN+rVV10": 1.152}, {"member": "(1 1 0)", "r2SCAN": 2.1, "PBEsol": 1.887, "r2SCAN+rVV10": 2.34}, {"member": "(2 1 0)", "r2SCAN": 1.691, "PBEsol": 1.487, "r2SCAN+rVV10": 1.937}, {"member": "(2 1 1)", "note": "Even in the plane's own cell, the clean faces are a reconstruction that the search found, and which may need heat to form. Relaxed as they were cut, their work without spin is 0.57 J/m², or 27%, higher.", "r2SCAN": 4.14, "PBEsol": 3.82, "r2SCAN+rVV10": 4.37}], "agreement": {"margin": 0.03, "all methods": {"on_each_member's_sign": {"agree": 5, "disagree": 0}, "on_each_pair's_order": {"agree": 10, "disagree": 0}}, "PBEsol against r2SCAN": {"on_each_member's_sign": {"agree": 5, "disagree": 0}, "on_each_pair's_order": {"agree": 10, "disagree": 0}, "mean_difference": -0.31, "mean_absolute_difference_as_percent_of_the_mean_size": 8.2, "mean_absolute_difference_in_changes_between_members_as_percent_of_their_mean_size": 5.3}, "r2SCAN+rVV10 against r2SCAN": {"on_each_member's_sign": {"agree": 5, "disagree": 0}, "on_each_pair's_order": {"agree": 10, "disagree": 0}, "mean_difference": 0.228, "mean_absolute_difference_as_percent_of_the_mean_size": 6.0, "mean_absolute_difference_in_changes_between_members_as_percent_of_their_mean_size": 0.6}}}, {"quantity": "the peak of the rigid traction, in GPa", "methods_and_checks": ["The work of separation is the energy to part the crystal at a cut, per unit area, and so is the sum of the two new faces' energies. The rigid one moves the two sides apart with no atom relaxed, and the traction is its slope with the opening. r²SCAN relaxed a member in VASP 6.6.1 (a patched build), and any other functional is a single point on its structures, strained to its own lattice but for HSE06 and r²SCAN+rVV10. On the cases calculated so far, the main method missed its check against published measurements, most of them taken from abstracts or at second hand: Griffith's toughness was off by 31% (0.18 MPa√m) at the median of 37 measured planes of brittle crystals, and too low in 25, and the order was right in 92% of the pairs whose measurements differ by over 30%. The plane of lowest toughness was one that is seen to cleave most readily in 36 of 47 crystals."], "members": [{"member": "(1 1 1)", "note": "From either of two starts, a single point for PBEsol's value kept under half the moments of the state that it repeats, so it may be another magnetic state's. One of the structures that were tried didn't converge, or ran out of time, so a lower one may have been missed. The narrow slab's relaxation reaches its held middle, whose bonds changed by up to 4.1% and whose forces reach 1.4 eV/Å. So a thicker slab may give a lower work. The narrow slab relaxed without the dipole correction, though its faces' levels differ by 6.7 eV. With it its ions would move a little, and those levels with them. The cut's two faces differ, and charge or a field can pass between them through so thin a slab. The work may then depend on its thickness. The rigid cut has no gap, as is usual for a polar cut, whose work may be much lower with a stepped cut in a larger cell than was searched.", "r2SCAN": 47.5, "PBEsol": 43.9, "r2SCAN+rVV10": 47.9}, {"member": "(1 0 0)", "r2SCAN": 8.89, "PBEsol": 7.3, "r2SCAN+rVV10": 9.86}, {"member": "(1 1 0)", "r2SCAN": 15.3, "PBEsol": 13.8, "r2SCAN+rVV10": 16.3}, {"member": "(2 1 0)", "r2SCAN": 12.5, "PBEsol": 11.2, "r2SCAN+rVV10": 13.4}, {"member": "(2 1 1)", "note": "Even in the plane's own cell, the clean faces are a reconstruction that the search found, and which may need heat to form. Relaxed as they were cut, their work without spin is 0.57 J/m², or 27%, higher.", "r2SCAN": 21.6, "PBEsol": 19.7, "r2SCAN+rVV10": 22.5}], "agreement": {"margin": 0.3, "all methods": {"on_each_member's_sign": {"agree": 5, "disagree": 0}, "on_each_pair's_order": {"agree": 10, "disagree": 0}}, "PBEsol against r2SCAN": {"on_each_member's_sign": {"agree": 5, "disagree": 0}, "on_each_pair's_order": {"agree": 10, "disagree": 0}, "mean_difference": -1.98, "mean_absolute_difference_as_percent_of_the_mean_size": 9.3, "mean_absolute_difference_in_changes_between_members_as_percent_of_their_mean_size": 5.8}, "r2SCAN+rVV10 against r2SCAN": {"on_each_member's_sign": {"agree": 5, "disagree": 0}, "on_each_pair's_order": {"agree": 10, "disagree": 0}, "mean_difference": 0.834, "mean_absolute_difference_as_percent_of_the_mean_size": 3.9, "mean_absolute_difference_in_changes_between_members_as_percent_of_their_mean_size": 1.5}}}, {"quantity": "Griffith's toughness at its least, in MPa√m", "methods_and_checks": ["The work of separation is the energy to part the crystal at a cut, per unit area, and so is the sum of the two new faces' energies. The rigid one moves the two sides apart with no atom relaxed, and the traction is its slope with the opening. r²SCAN relaxed a member in VASP 6.6.1 (a patched build), and any other functional is a single point on its structures, strained to its own lattice but for HSE06 and r²SCAN+rVV10. On the cases calculated so far, the main method missed its check against published measurements, most of them taken from abstracts or at second hand: Griffith's toughness was off by 31% (0.18 MPa√m) at the median of 37 measured planes of brittle crystals, and too low in 25, and the order was right in 92% of the pairs whose measurements differ by over 30%. The plane of lowest toughness was one that is seen to cleave most readily in 36 of 47 crystals."], "members": [{"member": "(1 1 1)", "note": "From either of two starts, a single point for PBEsol's value kept under half the moments of the state that it repeats, so it may be another magnetic state's. One of the structures that were tried didn't converge, or ran out of time, so a lower one may have been missed. The narrow slab's relaxation reaches its held middle, whose bonds changed by up to 4.1% and whose forces reach 1.4 eV/Å. So a thicker slab may give a lower work. The narrow slab relaxed without the dipole correction, though its faces' levels differ by 6.7 eV. With it its ions would move a little, and those levels with them. The cut's two faces differ, and charge or a field can pass between them through so thin a slab. The work may then depend on its thickness. The rigid cut has no gap, as is usual for a polar cut, whose work may be much lower with a stepped cut in a larger cell than was searched.", "r2SCAN": 0.55}, {"member": "(1 0 0)", "r2SCAN": 0.357}, {"member": "(1 1 0)", "r2SCAN": 0.456}, {"member": "(2 1 0)", "r2SCAN": 0.428}, {"member": "(2 1 1)", "note": "Even in the plane's own cell, the clean faces are a reconstruction that the search found, and which may need heat to form. Relaxed as they were cut, their work without spin is 0.57 J/m², or 27%, higher.", "r2SCAN": 0.51}]}]}